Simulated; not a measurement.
{"formula": "Au3O2(CO3)2", "space_group": "P2_1/c", "property": "magnetic ground state among collinear orders", "method": {"name": "r²SCAN", "program": "dft", "known_error": "On insulators without a U in our tests, it told rightly whether a magnet has a net moment or is an antiferromagnet in 124 of 135, missed measured ordered moments by 0.4 μB on average, and gave an order to 9 of 22 that really have none. Its competing phases and elements may have used one too. Put on one zero, their energies agreed within 0.13 meV per atom in nine of ten, but about one magnetic run in fifty ended in another state."}, "notes": ["The moments are spins alone, and a site's is that within a sphere whose radius is about 0.4 of its atom's shortest bond.", "A label such as Au2 counts that element's sites, in the structure's order.", "The values with spin–orbit coupling rest on a further run, with no atom moved and the spins started along c. All the others leave it out."], "caution": "Some of these results are doubtful; see the notes after them.", "values": {"magnetic_order": "antiferromagnetic", "kind_of_order_is_decided_in_this_method": true, "net_moment_μB_per_formula_unit": 0.0, "site_moments_μB": {"Au2": [0.19, -0.19], "O1": [0.05, -0.05], "O4": [0.03, -0.03]}, "with_spin_orbit": {"sizes_of_spin_moments_μB": {"Au": {"from": 0.0, "to": 0.19}}}, "without_it_on_the_same_k_points": {"sizes_of_spin_moments_μB": {"Au": {"from": 0.0, "to": 0.19}}}, "list_of_orders": [{"order": "the ground state's order (spins opposed in all of the Au2–Au2 pairs at 3.36 Å and half at 5.38 Å)", "energy_meV_per_magnetic_atom": -8.4}, {"order": "spins opposed in none of the Au2–Au2 pairs at 3.36 Å and all at 5.38 Å", "energy_meV_per_magnetic_atom": -2.1}, {"order": "parallel spins", "energy_meV_per_magnetic_atom": 0}, {"order": "no moments", "energy_meV_per_magnetic_atom": 16.4}]}, "structure": {"cell": {"a": 5, "b": 6.143, "c": 11.555, "beta": 90.97}, "sites": [["Au", "2a", 0, 0, 0], ["Au", "4e", 0.2435, 0.0147, 0.5914], ["C", "4e", 0.3323, 0.6655, 0.3183], ["O", "4e", 0.0643, 0.1854, 0.4609], ["O", "4e", 0.1132, 0.5585, 0.3358], ["O", "4e", 0.418, 0.6846, 0.2156], ["O", "4e", 0.4573, 0.7512, 0.9049]], "relaxed_in": "r²SCAN", "starting_structure": "a guess, made by putting other elements into another crystal's structure, and relaxing or resizing it with learned potentials"}, "ground_state": {"method": "r²SCAN", "program": "dft", "energy_above_hull_meV_per_atom": 30}, "notes_on_the_results": {"notes": ["By their coarse meshes of k-points, the list's energies can be several meV off.", "Spins are parallel out to 3.20 Å, and opposed in all of the Au2–Au2 pairs at 3.36 Å. The spins form (1 1 −2) layers 1.6 Å apart, two up and two down.", "This is the lowest state found from 16 collinear starts. The list's distances and energies, per magnetic atom, are from rougher runs with fewer k-points, on the structure relaxed from parallel spins. With the two compared states relaxed and with the full k-points, this state lies 9.6 meV per magnetic atom below parallel spins. The atoms that count as magnetic here are 2/3 of the Au.", "The ground state's band edges weren't searched for again with spin–orbit coupling, so its gap with that may be too wide.", "In r²SCAN, a gap as narrow as this crystal's is often half the real one, or less."]}}